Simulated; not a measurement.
{"material": "P4₂/mnm GeO₂(100) on I4/mmm PbF₄(001)", "family": "junctions of semiconductors and insulators", "design": {"substrate": "PbF4", "film": "GeO2", "fit": 1}, "method": "One abrupt interface between two stoichiometric slabs in vacuum, at 0 K, with the film strained to the substrate. Each crystal was relaxed beforehand in r²SCAN+rVV10 in VASP. The learned potential PET-MAD ranked its faces and endings, and with D3 chose the arrangement, and but for a ferromagnet set the film's thinning and inner displacements and each slab's far face, which DFT holds as they are. r²SCAN+rVV10 in our DFT code (PAW, 480 eV, dipole correction) relaxed up to 6 Å on each side of the interface, and the same atoms of each slab alone, for up to three pairs of endings. The values are those of the pair with the highest work of separation less what its two cuts cost in the potential. Band edges are those of the unstrained bulk crystals in HSE06, plus any spin–orbit shift from r²SCAN in VASP, lined up by the atoms' potentials in each slab's middle, and followed to the interface along any field there.", "check_against_measurements": {"summary": "The valence offsets were compared with published measurements on 103 pairs, whatever face was measured, and the conduction offsets on 40, many of them derived from measured gaps. They were 0.91 and 0.93 eV off (root mean square). Half of the valence offsets were within 0.38 eV, but 19 missed by over 1 eV, and the worst by 3.9 eV. Sorted afterwards, those with a face that is said to be made neutral by a partly filled plane, or with a warning of a field, did no better than predicting no change, and those with a gap of over 6 eV were about 1.2 eV off. The work and the dipole are unchecked. About a fifth of the library was added after this comparison: most of its magnets, ordered alloys and semimetals, every crystal of over 24 atoms, and those with Pr, Nd or a noble gas.", "properties": {"valence offset": {"bar": "missed, with a mean error in a change of 0.92 eV, against a bar of 0.35 and 1.76 for predicting no change", "least_change_taken_as_resolved": "0.95 eV"}, "conduction offset": {"bar": "missed, with a mean error in a change of 0.70 eV, against a bar of 0.35 and 1.42 for predicting no change", "least_change_taken_as_resolved": "0.95 eV"}}}, "known_limit": "Our DFT code often warns that a k-mesh, which is shifted off Γ, lacks the crystal's symmetry. For 107 bulk crystals with that warning, the HSE06 gaps were within 0.1 eV of VASP's. Its effect on the slabs is untested.", "warnings": ["Nothing tests whether the two crystals would react, or whether this interface could be grown. Other faces, endings or oxygen contents can give very different values."], "substrate": {"formula": "PbF4", "space_group": "I4/mmm", "lattice_lengths_A": [4.281, 4.281, 7.691], "face": "(001)", "cells_in_the_ending": 1, "outer_planes_before_relaxing": "F, PbF₂ at 2.0 Å", "hse06_gap_eV": 3.76, "spin_orbit_coupling_included": true, "bare_ionisation_energy_eV": 12.17, "bare_electron_affinity_eV": 8.41}, "film": {"formula": "GeO2", "space_group": "P4_2/mnm", "lattice_lengths_A": [4.4, 4.4, 2.875], "face": "(100)", "cells_in_the_ending": 1, "outer_planes_before_relaxing": "O, Ge at 0.9 Å, O at 1.7 Å, O at 2.2 Å", "hse06_gap_eV": 3.75, "spin_orbit_coupling_included": true, "bare_ionisation_energy_eV": 9.55, "bare_electron_affinity_eV": 5.8}, "fit": "3 cells of GeO₂(100) on 2 of PbF₄(001), with [010] along [100], in 36.6 Å² and 122 atoms; the film is strained by −0.8% and −2.7% in the plane and +1.9% along its normal", "values": {"valence_offset_eV": 1.17, "conduction_offset_eV": 1.17, "work_of_separation_J_per_m2": 0.65, "shortest_distance_across_A": 1.9, "interface_dipole_eV": -1.45, "alignment": "staggered (type II), with the lower conduction edge in PbF₄ and the higher valence edge in GeO₂"}, "standard_errors": {}, "definitions": {"valence_offset_eV": "The film's valence edge less the substrate's.", "conduction_offset_eV": "The film's conduction edge less the substrate's.", "work_of_separation_J_per_m2": "The energy to part the interface into two relaxed slabs, with the film still strained.", "shortest_distance_across_A": "The shortest distance between an atom of the substrate and one of the film.", "interface_dipole_eV": "How far joining raises the film's levels against the substrate's, from where a common vacuum level puts them."}, "search": ["the learned potential PET-MAD, with D3's dispersion, relaxed 32 placings, and has a work of separation of 0.60 J/m² for this one", "PbF₄ ends, before relaxing and in one cell of its face, in F, PbF₂ at 2.0 Å", "GeO₂ ends, before relaxing and in one cell of its face, in O, Ge at 0.9 Å, O at 1.7 Å, O at 2.2 Å"], "other_endings": [], "bonding": "shortest distance across 1.90 Å (Ge–F, the film's atom first); contacts within 1.17 times their covalent radii and 0.7 Å of both atoms' shortest: Ge–F 5.5 per nm² at 1.90 Å, O–Pb 5.5 per nm² at 2.40 Å", "structure": {"cell_A": [[4.281, 0.0, 0.0], [0.0, 8.561, 0.0], [0.0, 0.0, 51.2]], "symbols": "F Pb F F F F Pb F F F F Pb F F F F Pb F F F F Pb F F F F Pb F F F F Pb F F F F Pb F F F F Pb F F F F Pb F F F O Ge O O Ge O O Ge O O Ge O O Ge O O Ge O O Ge O O Ge O O Ge O O Ge O O Ge O O Ge O O Ge O O Ge O O Ge O O Ge O O Ge O O Ge O O Ge O O Ge O O Ge O O Ge O O Ge O O Ge O", "substrate_atoms": 50, "positions_from_the_learned_potential_A": [[4.27, 0.0, 6.74], [4.28, 0.0, 8.69], [4.27, 2.14, 8.65], [2.14, 8.56, 8.65], [2.14, 2.14, 10.72], [0.0, 4.29, 10.66], [2.14, 2.14, 12.69], [2.14, 0.0, 12.69], [0.0, 2.14, 12.69], [0.0, 0.0, 14.55], [2.14, 2.14, 14.67], [0.0, 0.0, 16.53], [0.0, 2.14, 16.53], [2.14, 0.0, 16.53], [2.14, 2.14, 18.4], [4.28, 4.28, 18.52], [2.14, 2.14, 20.38], [2.14, 0.0, 20.38], [0.0, 2.14, 20.38], [0.0, 0.23, 22.36], [2.14, 2.15, 22.37], [0.0, 0.01, 24.32], [0.02, 2.16, 24.81], [2.14, 8.51, 24.32], [0.06, 4.9, 26.28], [4.27, 4.28, 6.74], [4.28, 4.28, 8.69], [4.27, 6.42, 8.65], [2.14, 4.28, 8.65], [2.14, 6.42, 10.72], [0.0, 0.0, 10.66], [2.14, 6.42, 12.69], [2.14, 4.28, 12.69], [0.0, 6.42, 12.69], [0.0, 4.28, 14.55], [2.14, 6.42, 14.67], [0.0, 4.28, 16.53], [0.0, 6.42, 16.53], [2.14, 4.28, 16.53], [2.14, 6.42, 18.4], [4.28, 8.56, 18.52], [2.14, 6.42, 20.38], [2.14, 4.28, 20.38], [0.0, 6.42, 20.38], [0.0, 4.08, 22.35], [2.14, 6.42, 22.36], [0.01, 4.3, 24.32], [0.0, 6.44, 24.06], [2.14, 4.35, 24.31], [0.06, 7.97, 26.28], [0.18, 5.01, 44.46], [0.73, 6.43, 43.49], [1.81, 5.01, 42.74], [3.88, 6.43, 42.05], [2.94, 5.01, 41.26], [2.07, 6.43, 40.43], [4.2, 5.01, 39.85], [0.8, 6.43, 39.02], [1.65, 5.01, 38.17], [3.8, 6.44, 37.62], [2.94, 5.01, 36.77], [2.08, 6.43, 35.93], [4.22, 5.0, 35.38], [0.8, 6.43, 34.53], [1.65, 5.01, 33.69], [3.8, 6.44, 33.14], [2.94, 5.01, 32.29], [2.06, 6.44, 31.48], [4.21, 5.02, 30.89], [0.81, 6.43, 30.01], [1.73, 5.0, 29.25], [3.91, 6.44, 28.58], [2.9, 5.01, 27.76], [2.21, 6.44, 26.91], [0.18, 7.86, 44.46], [0.73, 0.73, 43.49], [1.81, 7.86, 42.74], [3.88, 0.73, 42.05], [2.94, 7.86, 41.26], [2.07, 0.73, 40.43], [4.2, 7.86, 39.85], [0.8, 0.73, 39.02], [1.65, 7.86, 38.17], [3.8, 0.73, 37.62], [2.94, 7.86, 36.77], [2.08, 0.72, 35.93], [4.22, 7.86, 35.38], [0.8, 0.73, 34.53], [1.65, 7.86, 33.69], [3.8, 0.73, 33.14], [2.94, 7.86, 32.29], [2.05, 0.72, 31.49], [4.21, 7.85, 30.89], [0.79, 0.71, 30.06], [1.73, 7.87, 29.26], [3.91, 0.74, 28.61], [2.9, 7.87, 27.76], [2.24, 0.78, 26.91], [0.18, 2.15, 44.46], [0.73, 3.58, 43.49], [1.81, 2.15, 42.74], [3.88, 3.58, 42.05], [2.94, 2.15, 41.26], [2.07, 3.58, 40.43], [4.2, 2.15, 39.85], [0.8, 3.58, 39.02], [1.65, 2.16, 38.17], [3.8, 3.58, 37.62], [2.94, 2.15, 36.77], [2.08, 3.58, 35.93], [4.22, 2.15, 35.38], [0.8, 3.58, 34.53], [1.65, 2.16, 33.69], [3.8, 3.58, 33.14], [2.94, 2.15, 32.29], [2.05, 3.58, 31.49], [4.2, 2.15, 30.91], [0.79, 3.59, 30.06], [1.71, 2.15, 29.32], [3.91, 3.57, 28.61], [2.83, 2.16, 27.89], [2.24, 3.53, 26.91]], "relaxed_positions_A": [[4.27, 0.0, 6.74], [4.28, 0.0, 8.69], [4.27, 2.14, 8.65], [2.14, 8.56, 8.65], [2.14, 2.14, 10.72], [0.0, 4.29, 10.66], [2.14, 2.14, 12.69], [2.14, 0.0, 12.69], [0.0, 2.14, 12.69], [0.0, 0.0, 14.55], [2.14, 2.14, 14.67], [0.0, 0.0, 16.53], [0.0, 2.14, 16.53], [2.14, 0.0, 16.53], [2.14, 2.14, 18.4], [4.28, 4.28, 18.52], [2.14, 2.14, 20.38], [2.14, 0.0, 20.38], [0.0, 2.14, 20.38], [-0.01, 0.17, 22.37], [2.19, 2.14, 22.35], [-0.08, 0.01, 24.35], [0.38, 2.14, 24.58], [2.1, 8.58, 24.03], [0.93, 5.02, 26.09], [4.27, 4.28, 6.74], [4.28, 4.28, 8.69], [4.27, 6.42, 8.65], [2.14, 4.28, 8.65], [2.14, 6.42, 10.72], [0.0, 0.0, 10.66], [2.14, 6.42, 12.69], [2.14, 4.28, 12.69], [0.0, 6.42, 12.69], [0.0, 4.28, 14.55], [2.14, 6.42, 14.67], [0.0, 4.28, 16.53], [0.0, 6.42, 16.53], [2.14, 4.28, 16.53], [2.14, 6.42, 18.4], [4.28, 8.56, 18.52], [2.14, 6.42, 20.38], [2.14, 4.28, 20.38], [0.0, 6.42, 20.38], [-0.02, 4.11, 22.36], [2.11, 6.42, 22.34], [-0.08, 4.27, 24.34], [-0.12, 6.43, 24.04], [2.11, 4.27, 24.03], [0.94, 7.83, 26.09], [1.14, 5.0, 44.08], [1.68, 6.42, 43.12], [2.77, 5.0, 42.36], [4.84, 6.42, 41.67], [3.9, 5.0, 40.88], [3.03, 6.42, 40.05], [5.16, 5.0, 39.47], [1.76, 6.42, 38.64], [2.61, 5.0, 37.79], [4.75, 6.43, 37.24], [3.9, 5.0, 36.4], [3.04, 6.42, 35.55], [5.18, 4.99, 35.0], [1.76, 6.42, 34.15], [2.61, 5.0, 33.31], [4.75, 6.43, 32.76], [3.9, 5.0, 31.91], [3.02, 6.42, 31.09], [5.17, 4.99, 30.52], [1.77, 6.42, 29.67], [2.65, 4.96, 28.86], [4.83, 6.42, 28.32], [3.88, 5.03, 27.44], [3.07, 6.42, 26.64], [1.14, 7.85, 44.08], [1.68, 0.71, 43.12], [2.77, 7.85, 42.36], [4.84, 0.72, 41.67], [3.9, 7.85, 40.88], [3.03, 0.72, 40.05], [5.16, 7.85, 39.47], [1.76, 0.71, 38.64], [2.61, 7.85, 37.79], [4.75, 0.72, 37.24], [3.9, 7.85, 36.4], [3.04, 0.71, 35.55], [5.18, 7.85, 35.0], [1.76, 0.71, 34.15], [2.61, 7.85, 33.31], [4.75, 0.72, 32.76], [3.9, 7.85, 31.91], [3.02, 0.72, 31.08], [5.17, 7.85, 30.52], [1.74, 0.71, 29.68], [2.66, 7.88, 28.87], [4.82, 0.74, 28.24], [3.88, 7.82, 27.44], [3.24, 0.73, 26.43], [1.14, 2.14, 44.08], [1.68, 3.57, 43.12], [2.77, 2.14, 42.36], [4.84, 3.57, 41.67], [3.9, 2.14, 40.88], [3.03, 3.57, 40.05], [5.16, 2.14, 39.47], [1.76, 3.57, 38.64], [2.61, 2.15, 37.79], [4.75, 3.57, 37.24], [3.9, 2.14, 36.4], [3.04, 3.57, 35.55], [5.18, 2.14, 35.0], [1.76, 3.57, 34.15], [2.61, 2.15, 33.31], [4.75, 3.57, 32.76], [3.9, 2.14, 31.91], [3.02, 3.56, 31.08], [5.17, 2.14, 30.51], [1.74, 3.57, 29.68], [2.62, 2.14, 28.82], [4.82, 3.55, 28.24], [3.82, 2.15, 27.46], [3.25, 3.55, 26.42]], "largest_force_eV_per_A": 0.186}, "run_times": ["structure search with the learned potential PET-MAD and D3 (122 atoms): 431 s on 16 vCPUs (AMD EPYC).", "r²SCAN+rVV10 potentials and edges of a bulk crystal in our DFT code, 2 runs (5 to 6 atoms): 4 to 5 s each on 16 vCPUs (AMD EPYC).", "HSE06 band edges of a bulk crystal in our DFT code, 2 runs (5 to 6 atoms): 5 to 6 s each on 16 vCPUs (AMD EPYC).", "r²SCAN+rVV10 relaxation of a slab in our DFT code, 5 runs (50 to 122 atoms): 32 to 1,079 s each on 16 vCPUs (AMD EPYC, Intel Xeon).", "r²SCAN+rVV10 single point of a slab in our DFT code, 3 runs (50 to 122 atoms): 27 to 166 s each on 16 vCPUs (AMD EPYC)."]}